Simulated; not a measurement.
{"property": "the binding of an adsorbed atom to a step, and its effect on the step's energy", "crystal": "fcc Ag", "terrace": "(111)", "step": "the B step (close-packed, with a triangular microfacet)", "guest": "Cl", "series": ["Adsorbed atoms at the B step (close-packed, with a triangular microfacet) on Ag(111), by the guest", "Cl adsorbed at steps, by the surface and its step"], "method": "Plane-wave PAW DFT in VASP 6.6.1, in r²SCAN+rVV10, PBEsol and RPBE, with the datasets Cl and Ag (made for PBE), a cutoff of 400 eV and 0.3 eV of first-order Methfessel–Paxton smearing, from which the energies are extrapolated to none. In rVV10, b is 11.95. PBEsol relaxed the atoms, keeping their symmetry, until no force passed 0.019 eV/Å, with rough real-space projectors and 8 k-points in the whole zone. Each method's energy is a single point on that structure, stretched to the method's own bulk lattice, on 16 k-points in PBEsol and as dense a mesh in the others. The runs have no spin. There is no spin–orbit, zero-point or thermal term. No reconstruction was tried, though some real faces and edges have one. The slab is a (332) vicinal face of 81 atoms, about 5 layers thick with its lowest 39 atoms held, whose terraces are 13.2 Å wide. It has one guest in each 8.6 Å along the steps. All sites share that cell and k-mesh, and the single points have a dipole correction.", "definitions": "The guest was relaxed from 4 hollow, bridge and top sites in the terrace's middle, and from 7 at the step: the hollows beside its edge or its foot, which is the lower terrace's first bare row, and the edge's bridges and tops. Starts that ended alike are listed once, and one that slid to a repeat of a terrace's site nearer to a step is left out, though it can lie lower. Up to three sites at each place, within 0.15 eV of its lowest, then had each method's single point. No vibrations were calculated, so some sites may be saddles. Sites under the surface, at kinks or in place of a host's atom weren't tried, and may lie lower. The binding is the lowest energy in the terrace's middle less the lowest at the step, so a positive one means that the guest gathers at steps. The ratio of occupancies is the Boltzmann factor of that alone, for dilute guests in equilibrium. The change in the step's energy is for moving one guest from the terraces to each 8.6 Å of step. Distances are PBEsol's, with the edge and the terrace's plane taken at the unrelaxed sites, and neighbours' coordinates are along the step, across it towards the lower terrace, and up from the terrace. A change in the work function is from the clean slab's, is converged only to about 0.04 eV, and is left out where a run's density hadn't settled enough for that.", "known_errors": "This method missed our check against 30 observations of whether a guest gathers at steps, which asked it to beat always guessing steps. The sign of r²SCAN+rVV10's binding was right in 27 of the 29 that it was run on, and PBEsol's and RPBE's in 28 of 30, exactly as many as by that guess. Every wrong sign was that of a binding within about 0.06 eV of zero, and r²SCAN+rVV10's for Fe in Pt compared unlike magnetic states. The test is weak: only two of the observed guests stay on terraces, several were seen as rows and not as single atoms, and it doesn't test the binding's size. Those counts are for our usual k-mesh. On a denser one, r²SCAN+rVV10's binding of S on Cu(100) goes from just under zero to 0.02 eV, which makes that sign wrong too. The cell's size is the largest numerical error that we found. In PBEsol tests of guests on Cu, Mo and Ru, terraces about 1.5 times as wide moved the binding by 0.01 to 0.12 eV, which is 5 to 40% of those over 0.1 eV. From five to seven layers, that of Cu in Mo ranged from 0.30 to 0.35 eV. From five to eight, that of In in Cu fell from 0.13 to 0.09 eV, though on a denser k-mesh only from 0.11 to 0.10. Denser meshes moved four guests' bindings by at most 0.02 eV (17%), but that of S on a thinner slab of Cu(100) from 0.03 to 0.06 eV. For 40 guests on Cu and Ag that we chose for their sensitivity to the mesh, one 1.4 times as dense each way as our usual one moved the bindings by a median of 0.03 eV and by at most 0.05 eV, and those over 0.1 eV by 4 to 30%. On Al, a mesh 1.7 times as dense each way as our usual one moved them by up to 0.05 eV, which took that of Ag from 0.25 to 0.20 eV (20%). Relaxing in each method moved those of In and O on Cu, which have no spin, by under 0.01 eV (5%). In r²SCAN+rVV10 it lowered that of Mo in Cu, whose moment differs between methods, by 0.03 eV (19%). Randomly moved starts found no lower site in four cases.", "binding_to_the_step_eV": {"r²SCAN+rVV10": 0.15, "PBEsol": 0.18, "RPBE": 0.21}, "lowest_at_the_step": {"r²SCAN+rVV10": "site 4, or site 5, within 0.05 eV", "PBEsol": "site 4, or site 5, within 0.05 eV", "RPBE": "site 5, or site 4, within 0.05 eV"}, "check_of_the_k_mesh": "On the relaxations' mesh, which is about 1.5 times as coarse each way, PBEsol's binding changes by -1 meV (1%), and its energies relative to the terrace by up to 6 meV.", "log10_of_the_ratio_of_the_best_step_site's_occupancy_to_the_best_terrace_site's": {"25 °C": {"r²SCAN+rVV10": 2.6, "PBEsol": 3.0, "RPBE": 3.5}, "200 °C": {"r²SCAN+rVV10": 1.6, "PBEsol": 1.9, "RPBE": 2.2}, "400 °C": {"r²SCAN+rVV10": 1.1, "PBEsol": 1.3, "RPBE": 1.5}}, "change_in_the_step's_energy_at_this_coverage_meV_per_ang": {"r²SCAN+rVV10": -18, "PBEsol": -21, "RPBE": -23}, "sites": [{"site": 1, "place": "on the terrace, in an fcc hollow", "nearest_atoms": "3 Ag of the terrace at 2.57 to 2.59 Å", "above_the_terrace's_plane_ang": 1.91, "energy_relative_to_the_lowest_on_the_terrace_eV": {"r²SCAN+rVV10": 0.0, "PBEsol": 0.0, "RPBE": 0.0}, "neighbours_from_the_guest_ang": ["Ag 0.00 -1.71 -1.92", "Ag 1.49 0.87 -1.93", "Ag -1.49 0.87 -1.93"]}, {"site": 2, "place": "on the terrace, in an hcp hollow", "nearest_atoms": "3 Ag of the terrace at 2.59 Å", "above_the_terrace's_plane_ang": 1.93, "energy_relative_to_the_lowest_on_the_terrace_eV": {"r²SCAN+rVV10": 0.0, "PBEsol": 0.0, "RPBE": 0.0}}, {"site": 3, "place": "on the terrace", "nearest_atoms": "1 Ag of the terrace at 2.37 Å", "above_the_terrace's_plane_ang": 2.29, "energy_above_this_place's_lowest_in_the_relaxations_eV": {"PBEsol": 0.45}}, {"site": 4, "place": "at the step, in an fcc hollow", "nearest_atoms": "2 Ag of the edge at 2.53 Å and 1 Ag of the terrace at 2.73 Å", "beyond_the_edge_ang": -0.59, "above_the_edge_ang": 1.86, "energy_relative_to_the_lowest_on_the_terrace_eV": {"r²SCAN+rVV10": -0.15, "PBEsol": -0.18, "RPBE": -0.17}, "change_in_the_work_function_eV": {"PBEsol": 0.34}, "neighbours_from_the_guest_ang": ["Ag 1.50 0.54 -1.96", "Ag -1.50 0.54 -1.96", "Ag 0.00 -1.99 -1.87"]}, {"site": 5, "place": "at the step", "nearest_atoms": "2 Ag of the edge at 2.46 Å", "beyond_the_edge_ang": 0.73, "above_the_edge_ang": 1.73, "energy_relative_to_the_lowest_on_the_terrace_eV": {"PBEsol": -0.16, "RPBE": -0.21}}, {"site": 6, "place": "at the step, in an hcp hollow", "nearest_atoms": "1 Ag of the edge at 2.56 Å and 2 Ag of the terrace at 2.64 Å", "beyond_the_edge_ang": -1.56, "above_the_edge_ang": 1.93, "change_in_the_work_function_eV": {"PBEsol": 0.3}}, {"site": 7, "place": "at the step", "nearest_atoms": "1 Ag of the edge at 2.49 Å and 1 Ag of the terrace at 2.59 Å", "beyond_the_edge_ang": 2.4, "above_the_edge_ang": 0.14, "energy_above_this_place's_lowest_in_the_relaxations_eV": {"PBEsol": 0.23}}, {"site": 8, "place": "at the step", "nearest_atoms": "1 Ag of the edge at 2.32 Å", "beyond_the_edge_ang": 1.08, "above_the_edge_ang": 1.89, "energy_above_this_place's_lowest_in_the_relaxations_eV": {"PBEsol": 0.46}}], "clean_slab_in_PBEsol": {"work_function_eV": 4.48, "atom_of_the_terrace": {"neighbours_within_3.4_ang": 9, "filled_d_states'_centre_relative_to_the_Fermi_level_eV": -4.13}, "atom_of_the_foot": {"neighbours_within_3.4_ang": 11, "filled_d_states'_centre_relative_to_the_Fermi_level_eV": -4.29}, "atom_of_the_edge": {"neighbours_within_3.4_ang": 7, "filled_d_states'_centre_relative_to_the_Fermi_level_eV": -4.06}}, "bulk_lattices_ang": {"r²SCAN+rVV10": {"a": 4.089}, "PBEsol": {"a": 4.055}, "RPBE": {"a": 4.209}}, "run_times": ["r²SCAN+rVV10 fit of a bulk lattice, in VASP (1 atoms): 97 s on 16 vCPUs (Intel Xeon).", "PBEsol fit of a bulk lattice, in VASP (1 atoms): 34 s on 16 vCPUs (AMD EPYC).", "RPBE fit of a bulk lattice, in VASP (1 atoms): 71 s on 16 vCPUs (AMD EPYC).", "PBEsol relaxation of a slab, in VASP (27 atoms): 362 s on 16 vCPUs (Intel Xeon).", "PBEsol relaxation of a slab, in VASP, 11 runs (82 atoms): 780 to 2,422 s each on 32 vCPUs (AMD EPYC, Intel Xeon).", "PBEsol relaxation of a slab, in VASP, which ended unfinished, 6 runs (82 atoms): 1,619 to 6,404 s each on 32 vCPUs (AMD EPYC, Intel Xeon).", "PBEsol single point of a slab, in VASP, 7 runs (81 to 82 atoms): 563 to 1,306 s each on 32 vCPUs (AMD EPYC, Intel Xeon).", "r²SCAN+rVV10 single point of a slab, in VASP, 5 runs (82 atoms): 1,350 to 2,066 s each on 32 vCPUs (AMD EPYC).", "RPBE single point of a slab, in VASP, 5 runs (82 atoms): 825 to 1,617 s each on 32 vCPUs (AMD EPYC, Intel Xeon)."]}